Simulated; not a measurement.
{"formula": "Y4Ga2Si5", "space_group": "P2/m", "property": "plasma frequency and Fermi velocity", "method": {"name": "r²SCAN", "program": "The DFT code and BoltzTraP2 26.3.1", "known_error": "In our tests on 28 metals, its plasma frequencies missed the measured ones by 13% in the median and were mostly too high, most of all in the magnets Fe and FeSn, at 1.7 and 2.6 times the measured."}, "notes": ["BoltzTraP2 interpolated the bands from 5184 irreducible k-points. The sums over the Fermi surface are at 300 K, without spin–orbit coupling. The plasma frequency is Drude's, unscreened. All electrons are taken to have one mean free path λ, which isn't calculated. Correlations that make electrons heavier are left out."], "values": {"plasma_frequency_eV": 3.73, "rms_fermi_velocity_1e5_m_per_s": 6.41, "resistivity_times_mean_free_path_1e-16_ohm_m2": 23.9, "lowest_plasma_frequency_eV": 3.24, "highest_plasma_frequency_eV": 4.52, "resistivity_times_mean_free_path_along_best_axis_1e-16_ohm_m2": 18.1, "resistivity_times_mean_free_path_along_worst_axis_1e-16_ohm_m2": 29.6}, "structure": {"cell": {"a": 6.756, "b": 4.184, "c": 7.842, "beta": 90.74}, "sites": [["Y", "2m", 0.2479, 0, 0.3769], ["Y", "2m", 0.2607, 0, 0.8709], ["Ga", "2n", 0.4123, 0.5, 0.6308], ["Si", "1b", 0, 0.5, 0], ["Si", "2n", 0.0567, 0.5, 0.6507], ["Si", "2n", 0.3843, 0.5, 0.1147]], "relaxed_in": "r²SCAN", "starting_structure": "a guess, made by putting other elements into a known structure and scaling its cell"}, "ground_state": {"method": "r²SCAN", "program": "dft", "energy_above_hull_meV_per_atom": 39, "magnetic_order": "none"}, "notes_on_the_results": {"notes": ["The plasma frequency is 4.52 eV at 5° from the normal to the ab plane, 3.28 along b and 3.24 at 5° from a, with a root mean square of 3.73. On their own k-mesh, these sums have 0.26 states per eV and atom at the Fermi level.", "The resistivity times λ is 18.1 × 10⁻¹⁶ Ω m² at 6° from the normal to the ab plane, 27.2 along b and 29.6 at 6° from a, with a harmonic mean of 23.9."]}, "run_times": {"this_property": ["r²SCAN single point with band energies, 11 runs (11 atoms, 210 k-points): from 10 s (bands at 95 k-points) to 45 s (bands at 1,870 k-points) on 16 vCPUs (AMD EPYC), summing to 4.3 min.", "BoltzTraP2, band interpolation and Boltzmann transport, 4 runs (11 atoms): from 6 s (4 bands, 95 irreducible k-points) to 25 s (5 bands, 1,870 irreducible k-points) on 4 vCPUs (AMD EPYC), summing to 46 s.", "BoltzTraP2, band interpolation and Boltzmann transport (11 atoms, 5 bands, 5,184 irreducible k-points): 64 s on 32 vCPUs (AMD EPYC).", "Together these used 1.8 vCPU-hours."]}}